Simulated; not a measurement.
{"property": "how strain changes a point defect's energies", "host": "α-Al2O3", "formula": "Al2O3", "defect": "Mg on a site of Al paired with a vacancy of Al", "symbol": "Mg_Al–v_Al", "method": "Plane-wave PAW DFT, in a supercell of 190 sites with one k-point away from Γ, Gaussian smearing of 0.01 eV and no symmetry, at 0 K and without vibrations, dispersion or spin–orbit coupling. Each charge starts from its own lowest site, structure and spin, which a search of many sites, rebonded shapes and random moves had found in r²SCAN and HSE06, without strain and with an older build. HSE06 relaxed the atoms to 0.005 eV/Å without strain, and to 0.01 at each strain of the series. DD-r²SCAN and r²SCAN each moved the atoms again, without strain. Each method has its own lattice and elastic constants, and its cutoff's middle is 510 eV in HSE06, 570 eV in DD-r²SCAN and 570 eV in r²SCAN. DD-r²SCAN is a dielectric-dependent global hybrid on r²SCAN, whose 32.2% of exact exchange is the inverse of r²SCAN's optical permittivity. G₀W₀ gives only the slope of the host's gap, on r²SCAN's orbitals and lattice and among 4×4×4 k-points. Each relaxed cell was searched for lower electronic states, with an open shell's net spin held. A strained one starts from the unstrained structure and magnetic order, so another form may come lower under strain. Dipoles come from the stress less the perfect supercell's, averaged over the defect's own symmetry. Charged formation energies have Kumagai and Oba's correction, with r²SCAN's static permittivity and its slope in the strain. Their dipoles take the band edge's own slope, in place of the program's estimated offset.", "known_error": "Against measurements, and as a share of their mean size, HSE06 missed the volumes of 12 dopants in Si, Ge, GaAs and diamond by 20% on average, the pressure shifts of 16 levels in Si, Ge, GaAs and InP by 19%, and the traceless dipoles of 6 defects in Si and diamond by 26%, with every clear sign right. Most of those levels' shifts are largely the band's own. No other host was checked, and so no oxide or nitride.", "definitions": "Strain and stress are positive in tension. The conventional cell's a lies along x and its b in the plane of x and y, and tensors are listed as xx, yy, zz, yz, xz and xy. The elastic dipole is minus the formation energy's slope in the strain, with the atoms' chemical potentials fixed. The relaxation volume is that energy's slope in the pressure, where 1 Å³ is 6.24 meV/GPa. It's the crystal's change of volume at a fixed number of sites. An atom's listed neighbours are only its nearest, and may leave out bonds that are over about a tenth longer. So these volumes and the series leave out the new site that a vacancy's atom may take elsewhere, which its formation volume and enthalpy would include. A charged defect's values depend on where its electrons go, and have the Fermi level tied to the valence band's top unless they name the conduction band. Where a strain splits either edge, dipoles and slopes take its mean, while the series takes the highest valence state and the lowest conduction one. Under biaxial strain the crystal is a film on the named plane with a free face, and under uniaxial stress a bar along the named direction with free sides, both by linear elasticity. Slopes are for the printed orientation under each equivalent plane or direction. The series takes at each sign the one that lowers the energy most, as if the defect could turn. Each charge is oriented and turned by itself, so the difference of two charges' printed slopes needn't be a level's. The values hold only for the printed form and its copies under the host's symmetry. Any form on an unlike site or along an unlike bond wasn't strained, though it can lie close in energy and have slopes of the other sign.", "notes": ["At the charge -1: Another spin lay close in the search, so the spin is uncertain.", "At the charge -2: In the search this pair lay above its separated parts at every Fermi level, so it isn't bound, and would last only while they can't move.", "At the charge -3: In the search this pair lay above its separated parts at every Fermi level, so it isn't bound, and would last only while they can't move.", "By the search it can also take the charge -4, 0, +1 and +2, at which it wasn't strained.", "All the methods share a supercell and k-point that needn't have the host's symmetry. Where an unpaired electron has nearly equal orbitals to choose from, that can pick one or turn the dipole."], "host_crystal": {"space_group": "R-3c", "a_b_c_Å": {"HSE06": [4.753, 4.753, 12.98], "DD-r²SCAN": [4.719, 4.719, 12.89], "r²SCAN": [4.759, 4.759, 12.996]}, "volume_per_atom_Å3": {"HSE06": 8.46, "DD-r²SCAN": 8.29, "r²SCAN": 8.5}, "bulk_modulus_GPa": {"HSE06": 258, "DD-r²SCAN": 277, "r²SCAN": 255}, "elastic_constants_in_HSE06_GPa": {"C11": 500, "C12": 166, "C13": 121, "C14": 21, "C24": -21, "C33": 503, "C44": 150, "C56": 21, "C66": 167}, "band_gap_eV": {"HSE06": 8.17, "DD-r²SCAN": 10.51, "r²SCAN": 7.15}, "gap_under_pressure_meV_per_GPa": {"HSE06": 51.3, "DD-r²SCAN": 50.2, "r²SCAN": 49.6, "G₀W₀": 56.8}, "dipole_to_add_per_unit_charge_for_the_conduction_band_in_HSE06_eV": [17.6, 17.6, 5.3, 0.0, 0.0, 0.0]}, "states": [{"charge": -1, "net_spin_μB": 1, "structure_in_HSE06": {"point_group_within_0.04_Å": "1", "in_words": "One Mg has 5 O at 1.89 to 2.07 Å and 1 Al at 2.72 Å, and lies on a site of Al, which in the perfect crystal has 6 neighbours at a mean 1.91 Å. A site of Al, which in the perfect crystal has 6 neighbours at a mean 1.91 Å, is empty, with 1 O at 1.59 Å, 1 O at 1.81 Å and 4 O at 2.04 to 2.18 Å from its middle. The host's other largest moves are O by 0.79 Å and O by 0.52 Å. The largest moments, in μB, are 0.72 on O.", "nearest_atoms_Å": ["Mg 1.22 -0.68 1.14", "O -0.76 -0.83 -0.91", "O -1.67 -0.80 -2.08", "O 2.95 -0.81 1.90", "O 0.13 -2.12 1.82", "O 0.36 0.90 1.85", "O -3.02 0.53 -0.20", "O 1.83 -1.93 -0.36", "O -0.40 2.38 -0.27", "O 1.82 0.60 -0.37", "O -1.96 1.97 -2.57", "O 0.37 0.70 -2.63", "Al 3.50 -2.03 0.53"]}, "Bader_charges_and_volumes_in_HSE06": "Mg +1.74 e and 4.5 Å³; the perfect host's Al +2.59 e and 3.1 Å³; the perfect host's O -1.72 e and 12.0 Å³", "elastic_dipole_eV": {"HSE06": [17.2, 13.2, 2.2, 1.1, -8.4, 1.8], "DD-r²SCAN": [17.3, 13.6, 1.7, 1.0, -8.5, 1.6], "r²SCAN": [15.5, 12.6, 1.3, 1.2, -8.4, 1.7]}, "relaxation_volume_Å3": {"HSE06": 6.6, "DD-r²SCAN": 6.1, "r²SCAN": 6.0}, "relaxation_volume_with_the_Fermi_level_at_the_conduction_band_Å3": {"HSE06": -1.6, "DD-r²SCAN": -1.9, "r²SCAN": -2.0}, "slopes_of_the_formation_energy": {"meV_per_%_of_biaxial_strain": {"(0 0 1)": {"HSE06": -293, "DD-r²SCAN": -301, "r²SCAN": -275}}, "meV_per_%_of_strain_under_uniaxial_stress": {"[1 0 0]": {"HSE06": -127, "DD-r²SCAN": -128, "r²SCAN": -114}, "[0 1 0]": {"HSE06": -56, "DD-r²SCAN": -64, "r²SCAN": -56}, "[1 1 0]": {"HSE06": -125, "DD-r²SCAN": -126, "r²SCAN": -121}}}}, {"charge": -2, "net_spin_μB": 2, "structure_in_HSE06": {"point_group_within_0.04_Å": "1", "in_words": "One Mg has 6 O at 1.95 to 2.08 Å, 1 Al at 2.61 Å and 2 Al at 2.77 to 2.82 Å, and lies on a site of Al, which in the perfect crystal has 6 neighbours at a mean 1.91 Å. One Al lies between the sites, with 6 O at 1.86 to 1.94 Å. A site of Al, which in the perfect crystal has 6 neighbours at a mean 1.91 Å, is empty, with 3 O at 1.90 to 1.92 Å and 3 O at 2.09 to 2.16 Å from its middle. A site of Al, which in the perfect crystal has 6 neighbours at a mean 1.91 Å, is empty, with 3 O at 1.88 to 1.91 Å and 3 O at 2.09 to 2.17 Å from its middle. The largest moments, in μB, are 0.76 on O and 0.74 on O.", "nearest_atoms_Å": ["Al -0.57 -0.33 -0.61", "Mg 1.72 1.02 1.79", "O 0.31 1.02 0.31", "O 1.07 -0.45 -1.60", "O -1.49 -1.71 -1.56", "O 0.17 -1.81 0.39", "O -2.22 -0.22 0.37", "O -1.31 1.16 -1.60", "O 0.95 -0.42 2.86", "O 1.04 2.62 2.68", "O 3.53 0.89 2.68", "O 2.58 -0.26 0.45", "O 2.54 2.35 0.42", "O -2.09 -0.33 -3.95", "O -1.32 -1.66 2.79", "O -1.31 0.98 2.78", "O 0.20 -1.64 -3.97", "O 0.20 1.05 -3.99", "Al 1.83 1.06 -0.82", "Al 1.81 3.75 1.34"]}, "Bader_charges_and_volumes_in_HSE06": "Mg +1.75 e and 4.2 Å³; Al +2.58 e and 3.2 Å³", "elastic_dipole_eV": {"HSE06": [18.1, 20.8, 10.3, 0.8, -1.3, -1.6], "DD-r²SCAN": [18.9, 21.5, 10.5, 0.8, -1.6, -1.5], "r²SCAN": [15.5, 19.5, 8.5, -1.0, -1.8, -1.0]}, "relaxation_volume_Å3": {"HSE06": 10.1, "DD-r²SCAN": 9.7, "r²SCAN": 9.0}, "relaxation_volume_with_the_Fermi_level_at_the_conduction_band_Å3": {"HSE06": -6.3, "DD-r²SCAN": -6.4, "r²SCAN": -6.9}, "slopes_of_the_formation_energy": {"meV_per_%_of_biaxial_strain": {"(0 0 1)": {"HSE06": -340, "DD-r²SCAN": -353, "r²SCAN": -309}}, "meV_per_%_of_strain_under_uniaxial_stress": {"[1 0 0]": {"HSE06": -100, "DD-r²SCAN": -106, "r²SCAN": -85}, "[0 1 0]": {"HSE06": -145, "DD-r²SCAN": -148, "r²SCAN": -129}, "[1 1 0]": {"HSE06": -112, "DD-r²SCAN": -119, "r²SCAN": -113}}}}, {"charge": -3, "net_spin_μB": 1, "structure_in_HSE06": {"point_group_within_0.04_Å": "1", "in_words": "One Mg has 6 O at 1.95 to 2.08 Å, 1 Al at 2.61 Å and 1 Al at 2.77 Å, and lies on a site of Al, which in the perfect crystal has 6 neighbours at a mean 1.91 Å. One Al lies between the sites, with 6 O at 1.86 to 1.94 Å. A site of Al, which in the perfect crystal has 6 neighbours at a mean 1.91 Å, is empty, with 3 O at 1.90 to 1.92 Å and 3 O at 2.10 to 2.16 Å from its middle. A site of Al, which in the perfect crystal has 6 neighbours at a mean 1.91 Å, is empty, with 3 O at 1.90 to 1.91 Å and 3 O at 2.11 Å from its middle. The largest moments, in μB, are 0.76 on O.", "nearest_atoms_Å": ["Al -0.57 -0.33 -0.61", "Mg 1.72 1.02 1.79", "O 0.31 1.02 0.31", "O 1.08 -0.47 -1.58", "O 0.16 -1.82 0.40", "O -1.49 -1.72 -1.55", "O -2.22 -0.23 0.38", "O -1.32 1.15 -1.59", "O 0.95 -0.42 2.86", "O 1.04 2.62 2.68", "O 3.54 0.89 2.68", "O 2.59 -0.26 0.46", "O 2.55 2.35 0.42", "O -1.31 0.98 2.78", "O 0.21 0.98 -3.95", "O -1.32 -1.66 2.79", "O -2.12 -0.34 -3.94", "O 0.19 -1.69 -3.95", "Al 1.83 1.06 -0.82", "Al 1.80 3.75 1.34"]}, "Bader_charges_and_volumes_in_HSE06": "Mg +1.75 e and 4.2 Å³; Al +2.58 e and 3.2 Å³", "elastic_dipole_eV": {"HSE06": [22.6, 26.1, 7.5, -1.3, -1.5, -0.6], "DD-r²SCAN": [23.5, 26.7, 7.4, -1.5, -1.4, -0.5], "r²SCAN": [21.6, 25.3, 6.0, -1.1, -1.5, -0.7]}, "relaxation_volume_Å3": {"HSE06": 11.4, "DD-r²SCAN": 10.9, "r²SCAN": 10.8}, "relaxation_volume_with_the_Fermi_level_at_the_conduction_band_Å3": {"HSE06": -13.2, "DD-r²SCAN": -13.3, "r²SCAN": -13.0}, "slopes_of_the_formation_energy": {"meV_per_%_of_biaxial_strain": {"(0 0 1)": {"HSE06": -452, "DD-r²SCAN": -466, "r²SCAN": -440}}, "meV_per_%_of_strain_under_uniaxial_stress": {"[1 0 0]": {"HSE06": -138, "DD-r²SCAN": -146, "r²SCAN": -133}, "[0 1 0]": {"HSE06": -173, "DD-r²SCAN": -177, "r²SCAN": -172}, "[1 1 0]": {"HSE06": -164, "DD-r²SCAN": -170, "r²SCAN": -161}}}}], "levels": [{"transition": "(-1/-2)", "notes": ["These charges' lowest forms are different centres, on unlike sites, along unlike axes or with their parts exchanged. So this level and its shifts hold only if the defect can move from one to the other."], "above_the_valence_band_eV": {"HSE06": 1.8, "DD-r²SCAN": 2.54, "r²SCAN": 0.7}, "growth_of_its_distance_from_the_valence_band_meV_per_GPa": {"HSE06": 22, "DD-r²SCAN": 22, "r²SCAN": 19}, "growth_of_its_distance_from_the_conduction_band_meV_per_GPa": {"HSE06": 29, "DD-r²SCAN": 28, "r²SCAN": 31}}, {"transition": "(-2/-3)", "above_the_valence_band_eV": {"HSE06": 1.85, "DD-r²SCAN": 2.95, "r²SCAN": 1.22}, "growth_of_its_distance_from_the_valence_band_meV_per_GPa": {"HSE06": 8, "DD-r²SCAN": 8, "r²SCAN": 12}, "growth_of_its_distance_from_the_conduction_band_meV_per_GPa": {"HSE06": 43, "DD-r²SCAN": 43, "r²SCAN": 38}}], "agreement_of_the_methods": "Each of the defect's volumes and slopes has 3 methods. Of the 22 that aren't close to zero, they agree on every sign, and their range is a median 9% of the largest size. They agree on the order of the charges' volumes.", "series_in_HSE06": {"hydrostatic_pressure": {"volume_change_%": [-1.5, 0.0, 1.5], "pressure_GPa": [3.99, 0.0, -3.74], "band_gap_eV": [8.369, 8.17, 7.973], "charge_-1": {"change_in_formation_energy_meV": [150, 0, -165], "mean_distance_from_Mg_to_its_5_nearest_O_Å": [1.963, 1.975, 1.987], "mean_distance_from_an_empty_site_of_Al_to_its_neighbours_Å": [1.941, 1.96, 1.979]}, "charge_-2": {"change_in_formation_energy_meV": [233, 0, -249], "mean_distance_from_Mg_to_its_6_nearest_O_Å": [2.003, 2.016, 2.029], "mean_distance_from_an_empty_site_of_Al_to_its_neighbours_less_any_that_has_left_its_site_Å": [1.994, 2.01, 2.027]}, "charge_-3": {"change_in_formation_energy_meV": [262, 0, -278], "mean_distance_from_Mg_to_its_6_nearest_O_Å": [2.003, 2.016, 2.029], "mean_distance_from_an_empty_site_of_Al_to_its_neighbours_less_any_that_has_left_its_site_Å": [1.995, 2.01, 2.026]}, "(-1/-2)_between_different_centres_above_the_valence_band_eV": [1.88, 1.797, 1.712], "(-2/-3)_above_the_valence_band_eV": [1.882, 1.853, 1.824]}, "biaxial_strain_on_(0 0 1)": {"strain_%": [-2.0, -1.0, 0.0, 1.0, 2.0], "stress_GPa": [-13.01, -6.29, 0.0, 5.88, 11.37], "volume_change_per_unit_strain": 1.52, "band_gap_eV": [8.594, 8.408, 8.17, 7.843, 7.519], "rise_of_the_valence_top_beyond_its_mean_slope_meV": [222, 88, 0, -2, -6], "charge_-1": {"change_in_formation_energy_meV": [274, 183, 0, -311, -658], "mean_distance_from_Mg_to_its_5_nearest_O_Å": [1.947, 1.961, 1.975, 1.989, 2.003], "mean_distance_from_an_empty_site_of_Al_to_its_neighbours_Å": [1.918, 1.938, 1.96, 1.981, 2.003]}, "charge_-2": {"change_in_formation_energy_meV": [142, 140, 0, -354, -739], "mean_distance_from_Mg_to_its_6_nearest_O_Å": [1.993, 2.004, 2.016, 2.029, 2.041], "mean_distance_from_an_empty_site_of_Al_to_its_neighbours_less_any_that_has_left_its_site_Å": [1.984, 1.998, 2.01, 2.024, 2.037]}, "charge_-3": {"change_in_formation_energy_meV": [147, 165, 0, -458, -941], "mean_distance_from_Mg_to_its_6_nearest_O_Å": [1.992, 2.004, 2.016, 2.028, 2.041], "mean_distance_from_an_empty_site_of_Al_to_its_neighbours_less_any_that_has_left_its_site_Å": [1.985, 1.998, 2.01, 2.024, 2.037]}, "(-1/-2)_between_different_centres_above_the_valence_band_eV": [1.664, 1.754, 1.797, 1.754, 1.716], "(-2/-3)_above_the_valence_band_eV": [1.859, 1.877, 1.853, 1.748, 1.651], "notes": ["At +1% and +2%, the two levels of the charge -2 are in reverse order, so these forms give it no stable range there, though another of its centres might."]}, "uniaxial_stress_along_[1 0 0]_unless_another_is_named": {"strain_%": [-1.0, 0.0, 1.0], "stress_GPa": [-4.3, 0.0, 4.23], "volume_change_per_unit_strain": 0.53, "band_gap_eV": [8.242, 8.17, 8.053], "rise_of_the_valence_top_beyond_its_mean_slope_meV": [40, 0, 0], "charge_-1": {"direction": ["[0 1 0]", null, "[1 0 0]"], "change_in_formation_energy_meV": [9, 0, -135], "mean_distance_from_Mg_to_its_5_nearest_O_Å": [1.97, 1.975, 1.978], "mean_distance_from_an_empty_site_of_Al_to_its_neighbours_Å": [1.953, 1.96, 1.963]}, "charge_-2": {"direction": ["[1 0 0]", null, "[0 1 0]"], "change_in_formation_energy_meV": [12, 0, -150], "mean_distance_from_Mg_to_its_6_nearest_O_Å": [2.013, 2.016, 2.021], "mean_distance_from_an_empty_site_of_Al_to_its_neighbours_less_any_that_has_left_its_site_Å": [2.006, 2.01, 2.015]}, "charge_-3": {"direction": ["[1 0 0]", null, "[0 1 0]"], "change_in_formation_energy_meV": [9, 0, -177], "mean_distance_from_Mg_to_its_6_nearest_O_Å": [2.013, 2.016, 2.021], "mean_distance_from_an_empty_site_of_Al_to_its_neighbours_less_any_that_has_left_its_site_Å": [2.006, 2.01, 2.016]}, "(-1/-2)_between_different_centres_above_the_valence_band_eV": [1.8, 1.797, 1.781], "(-2/-3)_above_the_valence_band_eV": [1.85, 1.853, 1.826]}}, "run_times": ["HSE06 relaxation and search for lower states of the perfect supercell, in the DFT code (190 atoms): 35 s on one H200.", "HSE06 relaxation and search for lower states, in the DFT code, 3 runs (189 atoms): 30 to 38 s each on one H100.", "HSE06 relaxations and searches for lower states under strain of the perfect supercell, in the DFT code (190 atoms): 43 s on one H100.", "HSE06 relaxations and searches for lower states under strain of the perfect supercell, in the DFT code, 3 runs (190 atoms): 38 to 74 s each on one H200.", "HSE06 relaxations and searches for lower states under strain, in the DFT code, 3 runs (189 atoms): 185 to 190 s each on one H100.", "DD-r²SCAN relaxation and search for lower states of the perfect supercell, in the DFT code (190 atoms): 36 s on one H200.", "DD-r²SCAN relaxation and search for lower states, in the DFT code, 3 runs (189 atoms): 39 to 59 s each on one H100.", "r²SCAN relaxation and search for lower states of the perfect supercell, in the DFT code (190 atoms): 118 s on 8 vCPUs (AMD EPYC).", "r²SCAN relaxation and search for lower states, in the DFT code, 3 runs (189 atoms): 241 to 905 s each on 8 vCPUs (AMD EPYC 9755)."]}